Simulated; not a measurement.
{"series": "The 180° wall on (10-10), the zigzag inversion boundary IDB*, in AlN with about 21% of its Al replaced, in arrangement 1", "what_changes": "the guests", "about": "These values are gathered from the members' own records, and the series may have further members that aren't given here. A pair of members is compared in the methods that have both. The methods disagree on it if two put it in opposite orders, each by more than any stated margin, and it's otherwise too close to tell if one is within that margin. Signs are counted likewise. A percentage is null where the mean size is within the margin. Agreement between methods doesn't show that they're right.", "quantities": [{"quantity": "the wall's energy, in mJ/m²", "methods_and_checks": ["Plane-wave PAW DFT at 0 K in the DFT code. The structures are r²SCAN+rVV10's, and the other methods are single points on those, scaled to their own lattices. No directly measured wall energy was found to check these against."], "members": [{"member": "B", "r²SCAN+rVV10": 247.0, "r²SCAN": 234.0, "PBEsol": 240.0, "LDA": 256.0, "HSE06": 235.0}, {"member": "La", "r²SCAN+rVV10": 150.0, "r²SCAN": 140.0, "PBEsol": 135.0, "LDA": 147.0, "HSE06": 134.0}, {"member": "Sc", "r²SCAN+rVV10": 192.0, "r²SCAN": 183.0, "PBEsol": 182.0, "LDA": 192.0, "HSE06": 181.0}], "agreement": {"margin": 10.0, "all methods": {"on_each_member's_sign": {"agree": 3, "disagree": 0}, "on_each_pair's_order": {"agree": 3, "disagree": 0}}, "r²SCAN against r²SCAN+rVV10": {"on_each_member's_sign": {"agree": 3, "disagree": 0}, "on_each_pair's_order": {"agree": 3, "disagree": 0}, "mean_difference": -10.7, "mean_absolute_difference_as_percent_of_the_mean_size": 5.4, "mean_absolute_difference_in_changes_between_members_as_percent_of_their_mean_size": 4.1}, "PBEsol against r²SCAN+rVV10": {"on_each_member's_sign": {"agree": 3, "disagree": 0}, "on_each_pair's_order": {"agree": 3, "disagree": 0}, "mean_difference": -10.7, "mean_absolute_difference_as_percent_of_the_mean_size": 5.4, "mean_absolute_difference_in_changes_between_members_as_percent_of_their_mean_size": 8.2}, "LDA against r²SCAN+rVV10": {"on_each_member's_sign": {"agree": 3, "disagree": 0}, "on_each_pair's_order": {"agree": 3, "disagree": 0}, "mean_difference": 2.0, "mean_absolute_difference_as_percent_of_the_mean_size": 2.0, "mean_absolute_difference_in_changes_between_members_as_percent_of_their_mean_size": 12.4}, "HSE06 against r²SCAN+rVV10": {"on_each_member's_sign": {"agree": 3, "disagree": 0}, "on_each_pair's_order": {"agree": 3, "disagree": 0}, "mean_difference": -13.0, "mean_absolute_difference_as_percent_of_the_mean_size": 6.6, "mean_absolute_difference_in_changes_between_members_as_percent_of_their_mean_size": 5.2}}}, {"quantity": "the mean barrier to one step of the wall, in mJ/m²", "methods_and_checks": ["Plane-wave PAW DFT at 0 K in the DFT code. The structures are r²SCAN+rVV10's, and the other methods are single points on those, scaled to their own lattices. These barriers are for a periodic cell, and none has been checked against a measurement. In AlN eight defects' effects on one changed by 100% of their mean size, on average, in a cell of twice the area. The wall was held flat, so that all the rows of atoms in one plane reverse together. A wall that moves row by row meets lower barriers."], "members": [{"member": "B", "note": "Band 2 didn't fully converge, and the largest force at its top is 0.05 eV/Å.", "r²SCAN+rVV10": 443.0, "r²SCAN": 440.0, "PBEsol": 419.0, "LDA": 447.0, "HSE06": 441.0}, {"member": "La", "r²SCAN+rVV10": 478.0, "r²SCAN": 479.0, "PBEsol": 442.0, "LDA": 457.0, "HSE06": 485.0}], "agreement": {"margin": 10.0, "all methods": {"on_each_member's_sign": {"agree": 2, "disagree": 0}, "on_each_pair's_order": {"agree": 0, "disagree": 0, "too_close_to_tell": 1}}, "r²SCAN against r²SCAN+rVV10": {"on_each_member's_sign": {"agree": 2, "disagree": 0}, "on_each_pair's_order": {"agree": 1, "disagree": 0}, "mean_difference": -1.0, "mean_absolute_difference_as_percent_of_the_mean_size": 0.4, "mean_absolute_difference_in_changes_between_members_as_percent_of_their_mean_size": 11.4}, "PBEsol against r²SCAN+rVV10": {"on_each_member's_sign": {"agree": 2, "disagree": 0}, "on_each_pair's_order": {"agree": 1, "disagree": 0}, "mean_difference": -30.0, "mean_absolute_difference_as_percent_of_the_mean_size": 6.5, "mean_absolute_difference_in_changes_between_members_as_percent_of_their_mean_size": 34.3}, "LDA against r²SCAN+rVV10": {"on_each_member's_sign": {"agree": 2, "disagree": 0}, "on_each_pair's_order": {"agree": 0, "disagree": 0, "too_close_to_tell": 1}, "mean_difference": -8.5, "mean_absolute_difference_as_percent_of_the_mean_size": 2.7, "mean_absolute_difference_in_changes_between_members_as_percent_of_their_mean_size": 71.4}, "HSE06 against r²SCAN+rVV10": {"on_each_member's_sign": {"agree": 2, "disagree": 0}, "on_each_pair's_order": {"agree": 1, "disagree": 0}, "mean_difference": 2.5, "mean_absolute_difference_as_percent_of_the_mean_size": 1.0, "mean_absolute_difference_in_changes_between_members_as_percent_of_their_mean_size": 25.7}}}]}